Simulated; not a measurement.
{"material": "F-43m AlP(110) on Pnma MoO₃(100)", "family": "junctions of semiconductors and insulators", "design": {"substrate": "MoO3", "film": "AlP", "fit": 1}, "method": "One abrupt interface between two stoichiometric slabs in vacuum, at 0 K, with the film strained to the substrate. Each crystal was relaxed beforehand in r²SCAN+rVV10 in VASP. The learned potential PET-MAD ranked its faces and endings, and with D3 chose the arrangement, and but for a ferromagnet set the film's thinning and inner displacements and each slab's far face, which DFT holds as they are. r²SCAN+rVV10 in our DFT code (PAW, 480 eV, dipole correction) relaxed up to 6 Å on each side of the interface, and the same atoms of each slab alone, for up to three pairs of endings. The values are those of the pair with the highest work of separation less what its two cuts cost in the potential. Band edges are those of the unstrained bulk crystals in HSE06, plus any spin–orbit shift from r²SCAN in VASP, lined up by the atoms' potentials in each slab's middle, and followed to the interface along any field there.", "check_against_measurements": {"summary": "The valence offsets were compared with published measurements on 103 pairs, whatever face was measured, and the conduction offsets on 40, many of them derived from measured gaps. They were 0.91 and 0.93 eV off (root mean square). Half of the valence offsets were within 0.38 eV, but 19 missed by over 1 eV, and the worst by 3.9 eV. Sorted afterwards, those with a face that is said to be made neutral by a partly filled plane, or with a warning of a field, did no better than predicting no change, and those with a gap of over 6 eV were about 1.2 eV off. The work and the dipole are unchecked. About a fifth of the library was added after this comparison: most of its magnets, ordered alloys and semimetals, every crystal of over 24 atoms, and those with Pr, Nd or a noble gas.", "properties": {"valence offset": {"bar": "missed, with a mean error in a change of 0.92 eV, against a bar of 0.35 and 1.76 for predicting no change", "least_change_taken_as_resolved": "0.95 eV"}, "conduction offset": {"bar": "missed, with a mean error in a change of 0.70 eV, against a bar of 0.35 and 1.42 for predicting no change", "least_change_taken_as_resolved": "0.95 eV"}}}, "known_limit": "Our DFT code often warns that a k-mesh, which is shifted off Γ, lacks the crystal's symmetry. For 107 bulk crystals with that warning, the HSE06 gaps were within 0.1 eV of VASP's. Its effect on the slabs is untested.", "warnings": ["Nothing tests whether the two crystals would react, or whether this interface could be grown. Other faces, endings or oxygen contents can give very different values."], "caution": "Some of these results are doubtful; see the notes after them.", "substrate": {"formula": "MoO3", "space_group": "Pnma", "lattice_lengths_A": [13.616, 3.687, 3.901], "face": "(100)", "cells_in_the_ending": 1, "outer_planes_before_relaxing": "O, MoO at 1.8 Å, O at 2.2 Å", "hse06_gap_eV": 3.2, "spin_orbit_coupling_included": true, "bare_ionisation_energy_eV": 9.57, "bare_electron_affinity_eV": 6.37}, "film": {"formula": "AlP", "space_group": "F-43m", "lattice_lengths_A": [5.464, 5.464, 5.464], "face": "(110)", "cells_in_the_ending": 1, "outer_planes_before_relaxing": "AlP, AlP at 1.9 Å", "hse06_gap_eV": 2.27, "spin_orbit_coupling_included": false, "bare_ionisation_energy_eV": 6.35, "bare_electron_affinity_eV": 4.08}, "fit": "2 cells of AlP(110) on 3 of MoO₃(100), with [1-10] along [001], in 43.2 Å² and 112 atoms; the film is strained by +1.2% and +1.0% in the plane and −0.5% along its normal", "values": {"valence_offset_eV": 2.07, "conduction_offset_eV": 1.14, "work_of_separation_J_per_m2": 0.96, "shortest_distance_across_A": 1.67, "interface_dipole_eV": -1.15, "alignment": "staggered (type II), with the lower conduction edge in MoO₃ and the higher valence edge in AlP"}, "standard_errors": {}, "definitions": {"valence_offset_eV": "The film's valence edge less the substrate's.", "conduction_offset_eV": "The film's conduction edge less the substrate's.", "work_of_separation_J_per_m2": "The energy to part the interface into two relaxed slabs, with the film still strained.", "shortest_distance_across_A": "The shortest distance between an atom of the substrate and one of the film.", "interface_dipole_eV": "How far joining raises the film's levels against the substrate's, from where a common vacuum level puts them."}, "search": ["the learned potential PET-MAD, with D3's dispersion, relaxed 32 placings, and has a work of separation of 0.98 J/m² for this one", "MoO₃ ends, before relaxing and in one cell of its face, in O, MoO at 1.8 Å, O at 2.2 Å", "AlP ends, before relaxing and in one cell of its face, in AlP, AlP at 1.9 Å"], "other_endings": [], "bonding": "shortest distance across 1.67 Å (P–O, the film's atom first); contacts within 1.17 times their covalent radii and 0.7 Å of both atoms' shortest: P–O 2.3 per nm² at 1.67 Å, Al–O 4.6 per nm² at 1.78–1.82 Å", "structure": {"cell_A": [[0.0, 3.901, 0.0], [-11.061, 0.0, 0.0], [0.0, 0.0, 51.84]], "symbols": "O Mo O O O O Mo O O Mo O O O O Mo O O Mo O O O O Mo O O Mo O O O O Mo O O Mo O O O O Mo O O Mo O O O O Mo O O Mo O O O O Mo O O Mo O O O O Mo O O Mo O O O O Mo O Al P Al P Al P Al P Al P Al P Al P Al P Al P Al P Al P Al P Al P Al P Al P Al P Al P Al P Al P Al P", "substrate_atoms": 72, "positions_from_the_learned_potential_A": [[-6.45, 0.11, 6.6], [-6.45, 0.28, 8.25], [-6.46, 2.02, 8.47], [-4.61, 3.89, 8.79], [-6.46, 0.0, 10.63], [-4.61, 1.88, 10.93], [-4.61, 3.61, 11.16], [-4.61, 3.77, 12.82], [-6.45, 1.82, 13.42], [-6.45, 1.65, 15.08], [-6.45, 3.82, 15.3], [-4.61, 1.95, 15.61], [-6.45, 1.95, 17.43], [-4.61, 0.08, 17.74], [-4.61, 2.25, 17.96], [-4.61, 2.08, 19.63], [-6.45, 0.13, 20.22], [-6.46, 0.31, 21.87], [-6.46, 2.06, 22.13], [-4.64, 0.06, 22.53], [-6.46, 0.1, 24.57], [-4.6, 1.99, 24.57], [-4.56, 3.72, 24.68], [-4.18, 0.17, 26.38], [-2.77, 0.11, 6.6], [-2.77, 0.28, 8.25], [-2.77, 2.02, 8.47], [-0.93, 3.89, 8.79], [-2.77, 0.0, 10.63], [-0.93, 1.88, 10.93], [-0.92, 3.61, 11.16], [-0.92, 3.77, 12.82], [-2.77, 1.82, 13.42], [-2.77, 1.65, 15.08], [-2.77, 3.82, 15.3], [-0.92, 1.95, 15.61], [-2.77, 1.95, 17.43], [-0.92, 0.08, 17.74], [-0.92, 2.25, 17.96], [-0.92, 2.08, 19.63], [-2.77, 0.13, 20.22], [-2.77, 0.29, 21.88], [-2.78, 2.04, 22.1], [-0.91, 3.87, 22.44], [-2.71, 3.89, 24.16], [-0.91, 1.74, 24.53], [-0.91, 3.46, 24.57], [-0.86, 3.41, 26.46], [-10.14, 0.11, 6.6], [-10.14, 0.28, 8.25], [-10.14, 2.02, 8.47], [-8.3, 3.89, 8.79], [-10.14, 0.0, 10.63], [-8.3, 1.88, 10.93], [-8.3, 3.61, 11.16], [-8.3, 3.77, 12.82], [-10.14, 1.82, 13.42], [-10.14, 1.65, 15.08], [-10.14, 3.82, 15.3], [-8.3, 1.95, 15.61], [-10.14, 1.95, 17.43], [-8.3, 0.08, 17.74], [-8.3, 2.25, 17.96], [-8.3, 2.08, 19.63], [-10.14, 0.13, 20.22], [-10.12, 0.29, 21.88], [-10.09, 2.03, 22.11], [-8.26, 0.06, 22.6], [-10.17, 3.89, 24.17], [-8.3, 2.03, 24.7], [-8.32, 3.77, 24.78], [-8.85, 0.22, 26.48], [-2.25, 2.6, 44.65], [-3.35, 0.65, 45.24], [-4.61, 0.65, 43.24], [-0.45, 2.6, 43.16], [-1.86, 2.6, 41.23], [-3.24, 0.65, 41.27], [-4.61, 0.65, 39.33], [-0.45, 2.6, 39.33], [-1.84, 2.6, 37.41], [-3.21, 0.65, 37.41], [-4.61, 0.65, 35.49], [-0.45, 2.6, 35.49], [-1.84, 2.6, 33.57], [-3.21, 0.65, 33.57], [-4.58, 0.67, 31.63], [-0.5, 2.59, 31.61], [-1.9, 2.6, 29.66], [-3.25, 0.64, 29.63], [-5.0, 0.49, 27.97], [-0.24, 2.76, 27.86], [-7.78, 2.6, 44.65], [-8.88, 0.65, 45.24], [-10.14, 0.65, 43.24], [-5.98, 2.6, 43.16], [-7.39, 2.6, 41.23], [-8.77, 0.65, 41.27], [-10.14, 0.65, 39.33], [-5.98, 2.6, 39.33], [-7.37, 2.6, 37.41], [-8.74, 0.65, 37.41], [-10.14, 0.65, 35.49], [-5.98, 2.6, 35.49], [-7.37, 2.6, 33.57], [-8.74, 0.65, 33.57], [-10.19, 0.64, 31.68], [-5.94, 2.62, 31.7], [-7.33, 2.6, 29.79], [-8.7, 0.68, 29.88], [-9.83, 0.73, 27.87], [-6.26, 2.44, 27.8]], "relaxed_positions_A": [[-6.45, 0.11, 6.6], [-6.45, 0.28, 8.25], [-6.46, 2.02, 8.47], [-4.61, 3.89, 8.79], [-6.46, 0.0, 10.63], [-4.61, 1.88, 10.93], [-4.61, 3.61, 11.16], [-4.61, 3.77, 12.82], [-6.45, 1.82, 13.42], [-6.45, 1.65, 15.08], [-6.45, 3.82, 15.3], [-4.61, 1.95, 15.61], [-6.45, 1.95, 17.43], [-4.61, 0.08, 17.74], [-4.61, 2.25, 17.96], [-4.61, 2.08, 19.63], [-6.45, 0.13, 20.22], [-6.46, 0.29, 21.88], [-6.47, 2.06, 22.11], [-4.64, 0.1, 22.51], [-6.46, 0.09, 24.46], [-4.59, 2.03, 24.61], [-4.57, 3.82, 24.71], [-4.21, 0.17, 26.41], [-2.77, 0.11, 6.6], [-2.77, 0.28, 8.25], [-2.77, 2.02, 8.47], [-0.93, 3.89, 8.79], [-2.77, 0.0, 10.63], [-0.93, 1.88, 10.93], [-0.92, 3.61, 11.16], [-0.92, 3.77, 12.82], [-2.77, 1.82, 13.42], [-2.77, 1.65, 15.08], [-2.77, 3.82, 15.3], [-0.92, 1.95, 15.61], [-2.77, 1.95, 17.43], [-0.92, 0.08, 17.74], [-0.92, 2.25, 17.96], [-0.92, 2.08, 19.63], [-2.77, 0.13, 20.22], [-2.76, 0.26, 21.88], [-2.77, 2.03, 22.09], [-0.91, 3.92, 22.46], [-2.72, 3.86, 24.15], [-0.91, 1.8, 24.65], [-0.92, 3.6, 24.66], [-0.9, 3.5, 26.54], [-10.14, 0.11, 6.6], [-10.14, 0.28, 8.25], [-10.14, 2.02, 8.47], [-8.3, 3.89, 8.79], [-10.14, 0.0, 10.63], [-8.3, 1.88, 10.93], [-8.3, 3.61, 11.16], [-8.3, 3.77, 12.82], [-10.14, 1.82, 13.42], [-10.14, 1.65, 15.08], [-10.14, 3.82, 15.3], [-8.3, 1.95, 15.61], [-10.14, 1.95, 17.43], [-8.3, 0.08, 17.74], [-8.3, 2.25, 17.96], [-8.3, 2.08, 19.63], [-10.14, 0.13, 20.22], [-10.13, 0.27, 21.89], [-10.1, 2.04, 22.09], [-8.27, 0.09, 22.59], [-10.18, 3.88, 24.17], [-8.31, 2.06, 24.72], [-8.33, 3.85, 24.77], [-8.82, 0.23, 26.48], [-2.24, 2.61, 44.72], [-3.34, 0.66, 45.31], [-4.6, 0.66, 43.31], [-0.44, 2.61, 43.23], [-1.85, 2.61, 41.3], [-3.23, 0.66, 41.33], [-4.6, 0.66, 39.4], [-0.44, 2.61, 39.4], [-1.83, 2.61, 37.48], [-3.2, 0.66, 37.48], [-4.6, 0.66, 35.56], [-0.44, 2.61, 35.56], [-1.83, 2.61, 33.64], [-3.2, 0.66, 33.64], [-4.55, 0.67, 31.69], [-0.48, 2.59, 31.67], [-1.87, 2.61, 29.72], [-3.23, 0.65, 29.67], [-4.99, 0.48, 28.03], [-0.22, 2.78, 27.88], [-7.77, 2.61, 44.72], [-8.87, 0.66, 45.31], [-10.13, 0.66, 43.31], [-5.97, 2.61, 43.23], [-7.38, 2.61, 41.3], [-8.76, 0.66, 41.33], [-10.13, 0.66, 39.4], [-5.97, 2.61, 39.4], [-7.36, 2.61, 37.48], [-8.73, 0.66, 37.48], [-10.13, 0.66, 35.56], [-5.97, 2.61, 35.56], [-7.36, 2.61, 33.64], [-8.73, 0.66, 33.64], [-10.18, 0.64, 31.74], [-5.92, 2.63, 31.76], [-7.31, 2.6, 29.85], [-8.69, 0.68, 29.93], [-9.79, 0.74, 27.89], [-6.26, 2.42, 27.84]], "largest_force_eV_per_A": 0.083}, "notes_on_the_results": {"warnings": ["The joined cell has next to no gap in r²SCAN, so the offsets depend on how the states there are filled."]}, "run_times": ["structure search with the learned potential PET-MAD and D3 (112 atoms): 246 s on 16 vCPUs (AMD EPYC).", "r²SCAN+rVV10 potentials and edges of a bulk crystal in our DFT code, 2 runs (2 to 16 atoms): 6 to 12 s each on 16 vCPUs (AMD EPYC).", "HSE06 band edges of a bulk crystal in our DFT code, 2 runs (2 to 16 atoms): 4 to 13 s each on 16 vCPUs (AMD EPYC, Intel Xeon).", "r²SCAN+rVV10 relaxation of a slab in our DFT code, 3 runs (40 to 112 atoms): 35 to 696 s each on 16 vCPUs (AMD EPYC).", "r²SCAN+rVV10 single point of a slab in our DFT code, 3 runs (40 to 112 atoms): 11 to 65 s each on 16 vCPUs (AMD EPYC, Intel Xeon)."]}